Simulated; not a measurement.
{"material": "Fm-3m PtSn₂(110) on Pnma NdRhO₃(100)", "family": "metals on semiconductors and insulators", "design": {"substrate": "NdRhO3", "film": "PtSn2", "fit": 1}, "method": "One abrupt interface between two stoichiometric slabs in vacuum, at 0 K, with the film strained to the substrate. Indices are on the axes of each space group's standard setting. Each crystal was relaxed beforehand in r²SCAN+rVV10 in VASP. The learned potential PET-MAD ranked its faces and endings, and with D3 chose the arrangement, and but for magnetic metals and some other magnets set the film's thinning and inner displacements and each slab's far face, which DFT holds as they are. r²SCAN+rVV10 in our DFT code (PAW, 480 eV, dipole correction) relaxed up to 6 Å on each side of the interface, and the same atoms of each slab alone, for up to three pairs of endings. The values are those of the pair with the highest work of separation less the cost of its two cuts, which is the potential's less what the bare slabs gain in DFT. Band edges are those of the unstrained bulk crystals in HSE06, plus any spin–orbit shift from r²SCAN in VASP, lined up by the atoms' potentials in each slab's middle, and followed to the interface along any field there.", "check_against_measurements": {"summary": "The barriers were compared with published measurements on 249 pairs, whatever face was measured and with a pair's two barriers related by its measured gap, and were 0.45 eV off for electrons and 0.53 for holes (root mean square), with the largest misses on wide gaps. Their differences between two substrates under one metal beat predicting none, though for electrons only narrowly without the gaps of over 5 eV, but those between two metals on one substrate didn't: they were 0.44 eV off against 0.38, though 70% of those measured at 0.2 eV or more had the right sign. The works were compared with those of 62 pairs, mostly from liquid drops on ceramics or glass and then raised by 28% (the median by which the solid metals' calculated surface energies exceed their liquids' measured surface tensions), and were 0.76 J/m² too high on average, most of all on nitrides, SiC and diamond, and their differences were worse than predicting none (1.04 against 0.54 J/m²). The dipole is unchecked. Where two metals' barriers were calculated to differ by 0.65 eV or more, the measured difference was typically a third of that, so a ranking of metals is the calculation's, and may not hold in real contacts. The 25 electron barriers that were calculated at 0.6 eV or less, with 1.5 eV or more for holes, were 0.5 eV too low on average. About a fifth of the library was added after this comparison: most of its magnets, ordered alloys and semimetals, every crystal of over 24 atoms, and those with Pr, Nd or a noble gas. Eleven electron barriers with those metals, seven of them Cr's, were then 0.77 eV off, or 0.43 without Cr on BN, which was 2.2 eV too low. Three more were stopped unfinished.", "properties": {"electron barrier": {"bar": "missed, with an error in a change of substrate of 0.63 eV, against a bar of 0.40 and 1.31 for predicting no change", "least_change_taken_as_resolved": "0.65 eV"}, "hole barrier": {"bar": "missed, with an error in a change of substrate of 0.80 eV, against a bar of 0.40 and 1.71 for predicting no change", "least_change_taken_as_resolved": "0.8 eV"}}, "failed": {"a barrier's change between two metals on one substrate": "an error of 0.44 eV, against a bar of 0.40 and 0.38 for predicting no change", "work of separation": "an error in a change of 1.04 J/m², against a bar of 0.45 and 0.54 for predicting no change"}}, "known_limit": "Against measurements of liquid metals on crystals with a gap, this method's works of separation did worse than predicting no change. They are those of ideal, clean faces, and can be many times the measured ones, above all on diamond, SiC and nitrides.", "warnings": ["The 4f electrons of Nd are held in the core, as for a trivalent atom, by pslibrary's PAW files with an added f projector that was set by agreement with VASP.", "In real NdRhO₃, 4f levels can lie inside this gap, which may then be narrower, and neither code has them.", "Nothing tests how far the two crystals would react in time, or whether this interface could be grown. Other faces, endings or oxygen contents can give very different values."], "caution": "Some of these results are doubtful; see the notes after them.", "substrate": {"formula": "NdRhO3", "space_group": "Pnma", "lattice_lengths_A": [5.823, 7.769, 5.342], "face": "(100)", "cells_in_the_ending": 1, "outer_planes_before_relaxing": "O₂, NdO at 0.8 Å, Rh₂O at 1.2 Å, Nd at 1.6 Å", "on_the_relaxed_bare_face": "each element's outermost atom lies at a depth of 0.0 Å for O, 0.6 Å for Nd and 1.1 Å for Rh", "hse06_gap_eV": 2.26, "r2scan_rvv10_gap_without_spin_orbit_coupling_eV": 0.92, "spin_orbit_coupling_included": true, "bare_ionisation_energy_eV": 5.63, "bare_electron_affinity_eV": 3.37}, "film": {"formula": "PtSn2", "space_group": "Fm-3m", "lattice_lengths_A": [6.455, 6.455, 6.455], "face": "(110)", "cells_in_the_ending": 1, "outer_planes_before_relaxing": "PtSn₂, PtSn₂ at 2.3 Å", "on_the_relaxed_bare_face": "each element's outermost atom lies at a depth of 0.0 Å for Sn and 0.3 Å for Pt", "note": "The lattice lengths are the unstrained crystal's, and the bare levels the strained film's.", "bare_work_function_eV": 4.35}, "fit": "3 cells of PtSn₂(110) on 2 of NdRhO₃(100), with [1-1-2] along [010], in 83.0 Å² and 214 atoms; the film is strained by −1.7% and −4.4% in the plane and +4.0% along its normal", "values": {"electron_barrier_eV": 1.15, "hole_barrier_eV": 1.11, "work_of_separation_J_per_m2": 1.3, "shortest_distance_across_A": 2.05, "interface_dipole_eV": -0.17}, "standard_errors": {}, "definitions": {"electron_barrier_eV": "The substrate's conduction edge less the Fermi level.", "hole_barrier_eV": "The Fermi level less the substrate's valence edge.", "work_of_separation_J_per_m2": "The energy to part the interface into two relaxed slabs, with the film still strained.", "shortest_distance_across_A": "The shortest distance between an atom of the substrate and one of the film.", "interface_dipole_eV": "How far joining raises the film's levels against the substrate's, from where a common vacuum level puts them."}, "search": ["the learned potential PET-MAD, with D3's dispersion, relaxed 30 placings of 2 pairs of endings, and has a work of separation of 1.39 J/m² for this one", "NdRhO₃ ends, before relaxing and in one cell of its face, in O₂, NdO at 0.8 Å, Rh₂O at 1.2 Å, Nd at 1.6 Å", "PtSn₂ ends, before relaxing and in one cell of its face, in PtSn₂, PtSn₂ at 2.3 Å", "the potential has no spin, and was given La in place of Nd"], "other_endings": ["in the same DFT with NdRhO₃ ending in O, O at 0.6 Å, NdO at 1.4 Å, Rh₂O at 1.8 Å (the cut goes through a plane of O₂, and leaves it partly filled, with O), which ranks 0.07 J/m² behind: electron barrier 1.08 eV, hole barrier 1.19 eV, dipole −0.82 eV and work of separation 1.37 J/m², with a bare ionisation energy of 6.36 eV for NdRhO₃ and Sn–O nearest across (its joined cell's furthest atom, of Sn, moved 1.16 Å; less sure, for a rearranged bare slab)"], "bonding": "shortest distance across 2.05 Å (Sn–O, the film's atom first); contacts within 1.17 times their covalent radii and 0.7 Å of both atoms' shortest: Sn–O 4.8 per nm² at 2.05–2.20 Å, Pt–O 1.2 per nm² at 2.06 Å, Sn–Rh 3.6 per nm² at 2.70–2.86 Å, Pt–Rh 1.2 per nm² at 2.89 Å, Pt–Nd 1.2 per nm² at 3.28 Å", "structure": {"cell_A": [[0.0, 7.769, 0.0], [-10.684, 0.0, 0.0], [0.0, 0.0, 50.4]], "symbols": "O O Nd O Rh Rh O Nd O O O O Nd O Rh Rh O Nd O O O O Nd O Rh Rh O Nd O O O O Nd O Rh Rh O Nd O O O O Nd O Rh Rh O Nd O O O O Nd O Rh Rh O Nd O O O O Nd O Rh Rh O Nd O O O O Nd O Rh Rh O Nd O O O O Nd O Rh Rh O Nd O O O O Nd O Rh Rh O Nd O O O O Nd O Rh Rh O Nd O O O O Nd O Rh Rh O Nd O O O O Nd O Rh Rh O Nd O O O O Nd O Rh Rh O Nd O O O O Nd O Rh Rh O Nd O O O O Nd O Rh Rh O Nd O O Pt Sn Sn Pt Sn Sn Pt Sn Sn Pt Sn Sn Pt Sn Sn Pt Sn Sn Pt Sn Sn Pt Sn Sn Pt Sn Sn Pt Sn Sn Pt Sn Sn Pt Sn Sn Pt Sn Sn Pt Sn Sn Pt Sn Sn Pt Sn Sn Pt Sn Sn Pt Sn Sn", "substrate_atoms": 160, "positions_from_the_learned_potential_A": [[-0.89, 3.74, 6.98], [-0.89, 0.14, 6.98], [-5.28, 5.82, 7.56], [-3.02, 1.94, 7.8], [-2.5, 0.08, 8.09], [-2.5, 3.8, 8.09], [-2.16, 5.82, 8.13], [-0.04, 1.94, 8.24], [-4.32, 4.24, 9.17], [-4.31, 7.4, 9.17], [-1.7, 3.56, 9.91], [-1.7, 0.32, 9.91], [-2.82, 5.83, 10.52], [-4.8, 1.94, 10.64], [-5.32, 0.0, 10.93], [-5.32, 3.87, 10.94], [-0.53, 5.82, 11.13], [-2.57, 1.94, 11.41], [-3.66, 4.29, 12.14], [-3.66, 7.36, 12.14], [-0.99, 3.48, 12.77], [-0.99, 0.41, 12.77], [-5.21, 5.83, 13.46], [-3.26, 1.94, 13.72], [-2.67, 0.0, 13.91], [-2.67, 3.88, 13.91], [-2.08, 5.83, 14.1], [-0.13, 1.94, 14.36], [-4.36, 4.29, 15.05], [-4.36, 7.36, 15.05], [-1.68, 3.48, 15.68], [-1.68, 0.41, 15.68], [-2.81, 5.83, 16.38], [-4.76, 1.94, 16.63], [-5.34, 0.0, 16.82], [-5.34, 3.88, 16.82], [-0.59, 5.83, 17.02], [-2.54, 1.94, 17.27], [-3.66, 4.29, 17.96], [-3.66, 7.36, 17.96], [-0.99, 3.48, 18.59], [-0.99, 0.41, 18.59], [-5.21, 5.83, 19.29], [-3.26, 1.94, 19.54], [-2.67, 0.0, 19.73], [-2.67, 3.88, 19.73], [-2.08, 5.83, 19.93], [-0.13, 1.94, 20.18], [-4.36, 4.29, 20.87], [-4.36, 7.36, 20.87], [-1.68, 3.48, 21.5], [-1.68, 0.41, 21.5], [-2.81, 5.83, 22.2], [-4.76, 1.94, 22.45], [-5.34, 0.0, 22.64], [-5.34, 3.88, 22.64], [-0.59, 5.83, 22.84], [-2.54, 1.94, 23.09], [-3.66, 4.29, 23.79], [-3.66, 7.36, 23.79], [-0.97, 3.48, 24.42], [-0.97, 0.39, 24.42], [-5.27, 5.84, 25.23], [-3.31, 1.95, 25.48], [-2.72, 0.03, 25.54], [-2.7, 3.86, 25.54], [-2.21, 5.83, 25.71], [-0.16, 1.94, 26.12], [-4.36, 4.05, 26.66], [-4.38, 7.64, 26.67], [-1.75, 3.48, 27.39], [-1.81, 0.38, 27.37], [-3.03, 5.85, 27.97], [-5.42, 1.99, 29.26], [-5.58, 7.72, 28.73], [-5.6, 4.03, 28.78], [-0.87, 5.72, 28.86], [-3.04, 1.98, 28.57], [-3.73, 4.21, 29.53], [-3.71, 7.51, 29.62], [-6.23, 3.74, 6.98], [-6.23, 0.14, 6.98], [-10.62, 5.82, 7.56], [-8.36, 1.94, 7.8], [-7.84, 0.08, 8.09], [-7.84, 3.8, 8.09], [-7.5, 5.82, 8.13], [-5.38, 1.94, 8.24], [-9.66, 4.24, 9.17], [-9.66, 7.4, 9.17], [-7.04, 3.56, 9.91], [-7.04, 0.32, 9.91], [-8.16, 5.83, 10.52], [-10.14, 1.94, 10.64], [-10.66, 0.0, 10.93], [-10.66, 3.87, 10.94], [-5.87, 5.82, 11.13], [-7.92, 1.94, 11.41], [-9.0, 4.29, 12.14], [-9.0, 7.36, 12.14], [-6.33, 3.48, 12.77], [-6.33, 0.41, 12.77], [-10.55, 5.83, 13.46], [-8.6, 1.94, 13.72], [-8.01, 0.0, 13.91], [-8.01, 3.88, 13.91], [-7.43, 5.83, 14.1], [-5.48, 1.94, 14.36], [-9.7, 4.29, 15.05], [-9.7, 7.36, 15.05], [-7.03, 3.48, 15.68], [-7.03, 0.41, 15.68], [-8.15, 5.83, 16.38], [-10.1, 1.94, 16.63], [0.0, 0.0, 16.82], [0.0, 3.88, 16.82], [-5.93, 5.83, 17.02], [-7.88, 1.94, 17.27], [-9.0, 4.29, 17.96], [-9.0, 7.36, 17.96], [-6.33, 3.48, 18.59], [-6.33, 0.41, 18.59], [-10.55, 5.83, 19.29], [-8.6, 1.94, 19.54], [-8.01, 0.0, 19.73], [-8.01, 3.88, 19.73], [-7.43, 5.83, 19.93], [-5.48, 1.94, 20.18], [-9.7, 4.29, 20.87], [-9.7, 7.36, 20.87], [-7.03, 3.48, 21.5], [-7.03, 0.41, 21.5], [-8.15, 5.83, 22.2], [-10.1, 1.94, 22.45], [0.0, 0.0, 22.64], [0.0, 3.88, 22.64], [-5.93, 5.83, 22.84], [-7.88, 1.94, 23.09], [-9.0, 4.29, 23.79], [-9.0, 7.36, 23.79], [-6.34, 3.5, 24.42], [-6.33, 0.4, 24.42], [-10.62, 5.82, 25.17], [-8.61, 1.94, 25.43], [-8.07, 7.76, 25.58], [-8.07, 3.89, 25.58], [-7.54, 5.83, 25.73], [-5.64, 1.97, 26.07], [-9.7, 4.24, 26.71], [-9.71, 7.39, 26.71], [-7.19, 3.5, 27.5], [-7.18, 0.43, 27.47], [-8.25, 5.8, 28.06], [-10.35, 1.86, 28.51], [-0.28, 7.65, 28.68], [-0.22, 3.84, 28.77], [-5.78, 5.86, 28.07], [-8.1, 1.93, 29.03], [-9.15, 4.15, 29.75], [-9.2, 7.42, 29.6], [-9.7, 3.49, 43.16], [-6.97, 3.53, 43.42], [-8.88, 0.85, 43.42], [-9.71, 7.37, 40.89], [-10.56, 2.19, 40.99], [-8.85, 4.78, 40.99], [-9.71, 3.49, 38.61], [-6.99, 3.51, 38.61], [-8.86, 0.87, 38.61], [-9.71, 7.37, 36.24], [-10.55, 2.21, 36.24], [-8.86, 4.76, 36.24], [-9.67, 3.61, 33.86], [-6.95, 3.46, 33.88], [-8.85, 0.97, 33.87], [-9.46, 7.55, 31.64], [-0.05, 2.36, 31.26], [-8.76, 4.92, 31.62], [-2.58, 6.08, 43.16], [-10.53, 6.12, 43.42], [-1.75, 3.44, 43.42], [-2.58, 2.19, 40.89], [-3.44, 4.78, 40.99], [-1.73, 7.37, 40.99], [-2.58, 6.08, 38.61], [-10.55, 6.1, 38.61], [-1.74, 3.46, 38.61], [-2.58, 2.19, 36.24], [-3.43, 4.8, 36.24], [-1.74, 7.35, 36.24], [-2.59, 6.06, 34.0], [-10.6, 6.26, 33.77], [-1.66, 3.49, 33.96], [-2.59, 2.16, 31.85], [-3.36, 4.77, 31.48], [-1.97, 7.43, 30.9], [-6.14, 0.9, 43.16], [-3.41, 0.94, 43.42], [-5.32, 6.03, 43.42], [-6.15, 4.78, 40.89], [-7.0, 7.37, 40.99], [-5.29, 2.19, 40.99], [-6.15, 0.9, 38.61], [-3.43, 0.92, 38.61], [-5.3, 6.05, 38.61], [-6.15, 4.78, 36.24], [-6.99, 7.39, 36.24], [-5.3, 2.17, 36.24], [-6.15, 0.83, 33.92], [-3.44, 0.85, 33.95], [-5.3, 6.02, 33.85], [-6.1, 4.69, 31.59], [-6.63, 7.29, 31.21], [-5.23, 2.17, 31.43]], "relaxed_positions_A": [[-0.89, 3.74, 6.98], [-0.89, 0.14, 6.98], [-5.28, 5.82, 7.56], [-3.02, 1.94, 7.8], [-2.5, 0.08, 8.09], [-2.5, 3.8, 8.09], [-2.16, 5.82, 8.13], [-0.04, 1.94, 8.24], [-4.32, 4.24, 9.17], [-4.31, 7.4, 9.17], [-1.7, 3.56, 9.91], [-1.7, 0.32, 9.91], [-2.82, 5.83, 10.52], [-4.8, 1.94, 10.64], [-5.32, 0.0, 10.93], [-5.32, 3.87, 10.94], [-0.53, 5.82, 11.13], [-2.57, 1.94, 11.41], [-3.66, 4.29, 12.14], [-3.66, 7.36, 12.14], [-0.99, 3.48, 12.77], [-0.99, 0.41, 12.77], [-5.21, 5.83, 13.46], [-3.26, 1.94, 13.72], [-2.67, 0.0, 13.91], [-2.67, 3.88, 13.91], [-2.08, 5.83, 14.1], [-0.13, 1.94, 14.36], [-4.36, 4.29, 15.05], [-4.36, 7.36, 15.05], [-1.68, 3.48, 15.68], [-1.68, 0.41, 15.68], [-2.81, 5.83, 16.38], [-4.76, 1.94, 16.63], [-5.34, 0.0, 16.82], [-5.34, 3.88, 16.82], [-0.59, 5.83, 17.02], [-2.54, 1.94, 17.27], [-3.66, 4.29, 17.96], [-3.66, 7.36, 17.96], [-0.99, 3.48, 18.59], [-0.99, 0.41, 18.59], [-5.21, 5.83, 19.29], [-3.26, 1.94, 19.54], [-2.67, 0.0, 19.73], [-2.67, 3.88, 19.73], [-2.08, 5.83, 19.93], [-0.13, 1.94, 20.18], [-4.36, 4.29, 20.87], [-4.36, 7.36, 20.87], [-1.68, 3.48, 21.5], [-1.68, 0.41, 21.5], [-2.81, 5.83, 22.2], [-4.76, 1.94, 22.45], [-5.34, 0.0, 22.64], [-5.34, 3.88, 22.64], [-0.59, 5.83, 22.84], [-2.54, 1.94, 23.09], [-3.66, 4.29, 23.79], [-3.66, 7.36, 23.79], [-0.97, 3.46, 24.4], [-0.97, 0.41, 24.4], [-5.24, 5.83, 25.17], [-3.31, 1.94, 25.45], [-2.69, 0.02, 25.51], [-2.68, 3.86, 25.51], [-2.14, 5.83, 25.68], [-0.14, 1.92, 26.05], [-4.35, 4.1, 26.63], [-4.35, 7.58, 26.65], [-1.69, 3.46, 27.31], [-1.71, 0.41, 27.3], [-2.95, 5.84, 27.88], [-5.29, 1.99, 29.08], [-5.52, 7.7, 28.65], [-5.51, 4.05, 28.67], [-0.8, 5.74, 28.82], [-2.96, 1.97, 28.49], [-3.64, 4.21, 29.41], [-3.61, 7.49, 29.49], [-6.23, 3.74, 6.98], [-6.23, 0.14, 6.98], [-10.62, 5.82, 7.56], [-8.36, 1.94, 7.8], [-7.84, 0.08, 8.09], [-7.84, 3.8, 8.09], [-7.5, 5.82, 8.13], [-5.38, 1.94, 8.24], [-9.66, 4.24, 9.17], [-9.66, 7.4, 9.17], [-7.04, 3.56, 9.91], [-7.04, 0.32, 9.91], [-8.16, 5.83, 10.52], [-10.14, 1.94, 10.64], [-10.66, 0.0, 10.93], [-10.66, 3.87, 10.94], [-5.87, 5.82, 11.13], [-7.92, 1.94, 11.41], [-9.0, 4.29, 12.14], [-9.0, 7.36, 12.14], [-6.33, 3.48, 12.77], [-6.33, 0.41, 12.77], [-10.55, 5.83, 13.46], [-8.6, 1.94, 13.72], [-8.01, 0.0, 13.91], [-8.01, 3.88, 13.91], [-7.43, 5.83, 14.1], [-5.48, 1.94, 14.36], [-9.7, 4.29, 15.05], [-9.7, 7.36, 15.05], [-7.03, 3.48, 15.68], [-7.03, 0.41, 15.68], [-8.15, 5.83, 16.38], [-10.1, 1.94, 16.63], [0.0, 0.0, 16.82], [0.0, 3.88, 16.82], [-5.93, 5.83, 17.02], [-7.88, 1.94, 17.27], [-9.0, 4.29, 17.96], [-9.0, 7.36, 17.96], [-6.33, 3.48, 18.59], [-6.33, 0.41, 18.59], [-10.55, 5.83, 19.29], [-8.6, 1.94, 19.54], [-8.01, 0.0, 19.73], [-8.01, 3.88, 19.73], [-7.43, 5.83, 19.93], [-5.48, 1.94, 20.18], [-9.7, 4.29, 20.87], [-9.7, 7.36, 20.87], [-7.03, 3.48, 21.5], [-7.03, 0.41, 21.5], [-8.15, 5.83, 22.2], [-10.1, 1.94, 22.45], [0.0, 0.0, 22.64], [0.0, 3.88, 22.64], [-5.93, 5.83, 22.84], [-7.88, 1.94, 23.09], [-9.0, 4.29, 23.79], [-9.0, 7.36, 23.79], [-6.35, 3.47, 24.41], [-6.34, 0.43, 24.41], [-10.58, 5.82, 25.11], [-8.62, 1.94, 25.37], [-8.05, 7.77, 25.55], [-8.06, 3.89, 25.55], [-7.5, 5.83, 25.67], [-5.6, 1.96, 26.03], [-9.71, 4.29, 26.69], [-9.7, 7.36, 26.67], [-7.12, 3.48, 27.4], [-7.1, 0.46, 27.37], [-8.18, 5.82, 27.95], [-10.19, 1.88, 28.37], [-0.16, 7.67, 28.62], [-0.09, 3.88, 28.61], [-5.78, 5.86, 28.02], [-7.98, 1.95, 28.92], [-9.0, 4.19, 29.58], [-9.02, 7.47, 29.47], [-9.68, 3.48, 43.09], [-6.95, 3.53, 43.35], [-8.85, 0.85, 43.35], [-9.68, 7.37, 40.82], [-10.54, 2.19, 40.92], [-8.82, 4.78, 40.92], [-9.68, 3.48, 38.54], [-6.97, 3.5, 38.54], [-8.83, 0.87, 38.54], [-9.68, 7.37, 36.17], [-10.53, 2.21, 36.17], [-8.83, 4.75, 36.17], [-9.65, 3.61, 33.81], [-6.94, 3.47, 33.78], [-8.83, 0.94, 33.72], [-9.5, 7.51, 31.47], [-0.07, 2.37, 31.03], [-8.77, 4.87, 31.5], [-2.56, 6.07, 43.09], [-10.51, 6.12, 43.35], [-1.73, 3.44, 43.35], [-2.56, 2.19, 40.82], [-3.42, 4.78, 40.92], [-1.7, 7.37, 40.92], [-2.56, 6.07, 38.54], [-10.53, 6.09, 38.54], [-1.71, 3.46, 38.54], [-2.56, 2.19, 36.17], [-3.41, 4.8, 36.17], [-1.71, 7.34, 36.17], [-2.57, 6.06, 33.94], [-10.6, 6.27, 33.67], [-1.63, 3.48, 33.84], [-2.59, 2.16, 31.74], [-3.36, 4.77, 31.38], [-1.91, 7.42, 30.8], [-6.12, 0.89, 43.09], [-3.38, 0.94, 43.35], [-5.29, 6.03, 43.35], [-6.12, 4.78, 40.82], [-6.98, 7.37, 40.92], [-5.26, 2.19, 40.92], [-6.12, 0.89, 38.54], [-3.41, 0.92, 38.54], [-5.27, 6.05, 38.54], [-6.12, 4.78, 36.17], [-6.97, 7.39, 36.17], [-5.27, 2.16, 36.17], [-6.14, 0.82, 33.87], [-3.44, 0.85, 33.85], [-5.28, 5.99, 33.74], [-6.1, 4.65, 31.44], [-6.62, 7.27, 31.08], [-5.2, 2.15, 31.27]], "largest_force_eV_per_A": 0.046}, "notes_on_the_results": {"warnings": ["Alone, the slab of NdRhO₃ has states deep in its gap, as a face that isn't fully reconstructed does. Its bare levels, the dipole and the work may therefore be far from a real surface's, and so may the line-up where the crystals hardly bond."]}, "run_times": ["structure search with the learned potential PET-MAD and D3 (214 atoms): 571 s on 16 vCPUs (AMD EPYC).", "r²SCAN+rVV10 potentials and edges of a bulk crystal in our DFT code (20 atoms): 7 s on 16 vCPUs (AMD EPYC).", "HSE06 band edges of a bulk crystal in our DFT code (20 atoms): 101 s on 60 vCPUs (Intel Xeon).", "r²SCAN+rVV10 relaxation of a slab in our DFT code, 5 runs (54 to 214 atoms): 81 to 2,442 s each on 16 vCPUs (Intel Xeon).", "r²SCAN+rVV10 single point of a slab in our DFT code, 2 runs (214 atoms): 578 to 768 s each on 60 vCPUs (Intel Xeon).", "r²SCAN+rVV10 single point of a slab in our DFT code, 3 runs (54 to 160 atoms): 116 to 563 s each on 16 vCPUs (Intel Xeon)."]}